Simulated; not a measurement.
{"formula": "BaSrZnAs2", "space_group": "Cmc2_1", "property": "surface energy and band edges", "of": {"face": "(0 0 1)", "terminations": ["Zn, with As at 0.59 Å beneath it as cut", "Sr, with Ba at 1.39 Å beneath it as cut"]}, "method": {"name": "r²SCAN+rVV10 on a slab", "program": "dft"}, "notes": ["The cut breaks 5.3 Sr–As (3.15 Å), 2.7 Ba–As (3.21 Å) and 2.7 Zn–As (2.74 Å) bonds per nm², besides 5.3 Sr–Zn (3.20 Å) contacts, for the two new faces together.", "The slab's two sides differ, so its energy and stress are their means, and any pair of numbers is in the order of the terminations.", "The slab is bare and stoichiometric. A learned potential (PET-OMat) chose its cut."], "caution": "Some of these results are doubtful; see the notes after them.", "structure": {"cell": {"a": 4.407, "b": 17.105, "c": 7.53}, "sites": [["Ba", "4a", 0, 0.2059, 0], ["Sr", "4a", 0, 0.0292, 0.3151], ["Zn", "4a", 0, 0.4111, 0.1651], ["As", "4a", 0, 0.1594, 0.5867], ["As", "4a", 0, 0.4416, 0.5227]], "relaxed_in": "r²SCAN+rVV10", "starting_structure": "a guess, made by putting other elements into another crystal's structure, and relaxing or resizing it with learned potentials", "slab": {"atoms": 30, "thickness_A": 22.6, "surface_cell": {"a": 4.41, "b": 8.83, "gamma": 104.4}}}, "values": {"mean_surface_energy_J_per_m2": null, "ionisation_energy_eV": null, "electron_affinity_eV": null}, "ground_state": {"method": "r²SCAN+rVV10", "program": "dft", "energy_above_hull_meV_per_atom": 0, "magnetic_order": "none"}, "notes_on_the_results": {"notes": ["As cut, the slab seems to have an electric field inside, from a polar cut or from charge that passes between its sides, and it wasn't relaxed. Another termination of this face needn't have one. Such a field tilts a slab's levels, and makes its energy depend on its thickness. So its figures are unreliable, and none is given as a value.", "The remaining notes are on the crystal's structure and ground state.", "At its size, the gap in r²SCAN+rVV10 is typically 20 to 40% too narrow, by our tests, and can be under half the real one."], "on_the_method": {"known_error": "None applies, since it gives no value."}}, "run_times": {"this_property": ["The learned potential PET-OMat, first guess at the structure, which DFT may not use (10 atoms): 13 s on 4 vCPUs (AMD EPYC).", "The learned potential PET-OMat, screening and relaxations of candidate slabs, 4 runs (at most 128 atoms): from 45 s (1 face) to 4.4 min (13 faces) on 16 vCPUs (AMD EPYC), summing to 7.2 min.", "r²SCAN+rVV10 relaxation in a fixed cell, 4 runs (cell with vacuum): from 20 s (20 atoms, 15 k-points, 5 steps) to 1.9 min (80 atoms, 6 k-points, 6 steps) on 16 vCPUs (AMD EPYC), summing to 3.6 min.", "r²SCAN+rVV10 single point, 16 runs: from 12 s (10 atoms, 128 k-points) to 5.5 min (60 atoms, 49 k-points, cell with vacuum) on 16 vCPUs (AMD EPYC), summing to 21 min.", "r²SCAN+rVV10 single point, 4 runs: from 23 s (10 atoms, 126 k-points) to 28 s (10 atoms, 112 k-points) on 4 vCPUs (AMD EPYC), summing to 1.7 min.", "r²SCAN+rVV10 single point with band energies, 2 runs (cell with vacuum): 54 s (30 atoms, 28 k-points, bands at 26 k-points) and 4.4 min (80 atoms, 8 k-points, bands at 14 k-points) on 16 vCPUs (AMD EPYC).", "r²SCAN+rVV10 single point with band energies, 2 runs (10 atoms, bands at 1 k-point): 12 s (48 k-points) and 17 s (80 k-points) on 4 vCPUs (AMD EPYC).", "HSE06 single point (10 atoms, 48 k-points): 20 s on 16 vCPUs (AMD EPYC).", "HSE06 single point, 2 runs (cell with vacuum): 63 s (20 atoms, 12 k-points) and 2.9 min (50 atoms, 3 k-points) on 16 vCPUs (AMD EPYC).", "Together these used 11 vCPU-hours.", "These runs were for 5 cuts of its faces together."]}}